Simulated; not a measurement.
{"series": "Core-level shifts of the host's atoms around an interstitial guest next to a vacancy of Hf in hafnon, HfSiO₄", "what_changes": "the guest and the charge, and with them at times the shape or the kind of site", "about": "These values are gathered from the members' own records, and the series may have further members that aren't given here. A pair of members is compared in the methods that have both. The methods disagree on it if two put it in opposite orders, each by more than any stated margin, and it's otherwise too close to tell if one is within that margin. Signs are counted likewise. A percentage is null where the mean size is within the margin. Agreement between methods doesn't show that they're right.", "quantities": [{"quantity": "the O 1s shift of any O that is bonded to H, or else of the defect's own O, or else of the one whose bonds it changes most, or if our count of bonds finds none, of the one within 5.5 Å that has the largest initial-state shift, against its own site in the perfect crystal (or, if it's on none, the mean of the sites), in eV", "methods_and_checks": ["Each is a ΔSCF shift in VASP, with a whole core hole, on r²SCAN's structure in a cell of 180 sites, and is positive for a higher binding energy. A small v is a vacancy. This method missed its lab check: r²SCAN's shifts of hosts' atoms were a mean 56% off those measured for the same bonds at surfaces, at interfaces and in films, mostly too large at charged defects and too small at neutral ones, and its shifts of guests were 89% off. That of Si–H in silicon had the wrong sign, and no metal's line was checked."], "members": [{"member": "v_Hf–H_i(-1)", "note": "The O is on or near a site of its own, 1.0 Å from the nearest part of the defect, and has 1 H at 0.98 Å, 1 Si at 1.64 Å and 1 Hf at 2.28 Å. Another O's initial-state shift in r²SCAN is the other way, -1.60 eV against this one's +0.65.", "r²SCAN": 1.28, "HSE06": 1.27, "PBEsol": 1.17}, {"member": "v_Hf–H_i(-3)", "note": "The O is on or near a site of its own, 1.0 Å from the nearest part of the defect, and has 1 H at 0.98 Å, 1 Si at 1.64 Å and 1 Hf at 2.25 Å. Another O shifts the other way, by -2.17 eV in r²SCAN.", "r²SCAN": 0.93, "HSE06": 0.92, "PBEsol": 0.83}], "agreement": {"margin": 0.1, "all methods": {"on_each_member's_sign": {"agree": 2, "disagree": 0}, "on_each_pair's_order": {"agree": 1, "disagree": 0}}, "HSE06 against r²SCAN": {"on_each_member's_sign": {"agree": 2, "disagree": 0}, "on_each_pair's_order": {"agree": 1, "disagree": 0}, "mean_difference": -0.01, "mean_absolute_difference_as_percent_of_the_mean_size": 0.9, "mean_absolute_difference_in_changes_between_members_as_percent_of_their_mean_size": 0.0}, "PBEsol against r²SCAN": {"on_each_member's_sign": {"agree": 2, "disagree": 0}, "on_each_pair's_order": {"agree": 1, "disagree": 0}, "mean_difference": -0.105, "mean_absolute_difference_as_percent_of_the_mean_size": 9.5, "mean_absolute_difference_in_changes_between_members_as_percent_of_their_mean_size": 2.9}}}]}